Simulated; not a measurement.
{"formula": "RaSrMgP2", "space_group": "Cmc2_1", "property": "orbital make-up of the electronic states", "method": {"name": "r²SCAN+rVV10, with Löwdin's projections of the states", "program": "our DFT code", "known_error": "In our tests on 61 crystals, our DFT code and VASP agreed within 0.05 eV on a centre and 1 point on a share nine times in ten, but another choice of orbitals often changes a share by 10 to 60% of itself, and typically moves a centre by 0.1 eV, or by 0.3 for an early metal's d and 0.7 for a metal's p."}, "notes": ["Our DFT code projects the states on free atoms' orbitals, made orthogonal by Löwdin's method, and our own script averages over energy, so counts and shares are approximate.", "A shell's centre is the mean energy of the middle 80% of its filled states, over all its element's atoms, and its marks are the means around their 10% and 90% points. Its count includes its share of the bonds, so a formally empty shell has one too.", "Energies are from the valence-band top, and states are counted down to −17 eV. A shell may have gaps between its marks, so its centre is a mean and needn't be a level. Weight in a distant band can pull a mark far out, and the centre too.", "The shares of the highest filled and the lowest empty state are means over any states that are degenerate with them. Those within 0.3 eV can differ, since a flatter band nearby can outweigh that state.", "The rest of the states lies in shells that aren't named, such as most elements' outer s, or in no orbital, as between the atoms. Most metals' empty p shells aren't projected on, so their neighbours' counts and shares take in part of that weight.", "The empty d shells of Ra and Sr are projected on for the shares, and not for the counts.", "The d shells of Ra and Sr are wide enough to take in part of the neighbours' states, so their weight in the filled states can be too high.", "The values leave out spin–orbit coupling.", "The remaining notes are on the crystal's structure and ground state.", "Nearly all the compounds of Ra from which the hull is built are copies of like elements' compounds, so a missing competing phase is likelier than usual.", "The gap in r²SCAN+rVV10 is typically 20 to 30% too narrow, by our tests."], "values": {"filled_shells": {"P 3p": {"electrons_per_atom": 5.0, "centre_eV": -1.29, "lower_mark_eV": -2.7, "upper_mark_eV": -0.6}}, "shares_within_0.3_eV_of_the_valence_band_top_percent": {"P 3p": 85, "Sr 4d": 7, "Ra 6d": 4, "the rest": 4}, "shares_within_0.3_eV_of_the_conduction_band_bottom_percent": {"Ra 6d": 56, "Sr 4d": 26, "P 3p": 5, "the rest": 13}, "shares_of_the_highest_filled_state_percent": {"P 3p": 88, "Sr 4d": 7, "Ra 6d": 1, "the rest": 4}, "shares_of_the_lowest_empty_state_percent": {"Ra 6d": 57, "Sr 4d": 29, "P 3p": 2, "the rest": 12}}, "structure": {"cell": {"a": 4.465, "b": 17.548, "c": 7.454}, "sites": [["Ra", "4a", 0, 0.2022, 0], ["Sr", "4a", 0, 0.0314, 0.3086], ["Mg", "4a", 0, 0.4101, 0.1555], ["P", "4a", 0, 0.1589, 0.5748], ["P", "4a", 0, 0.4466, 0.5122]], "relaxed_in": "r²SCAN+rVV10", "starting_structure": "a guess, made by putting other elements into another crystal's structure, with its cell estimated from like compounds, by learned potentials and a fit to DFT's volumes"}, "ground_state": {"method": "r²SCAN+rVV10", "program": "our DFT code", "energy_above_hull_meV_per_atom": 0, "magnetic_order": "none"}, "run_times": {"this_property": ["Our DFT code, r²SCAN+rVV10 single point with density of states, 2 runs (10 atoms, 144 k-points, 1,352-point k-mesh for the density of states): 72 to 91 s each on 16 vCPUs (Intel Xeon).", "Of these, the runs added for the analysis of the shells (methods run: r²SCAN+rVV10) used 24 vCPU-minutes.", "Of these, the runs added for the analysis of the band edges (methods run: r²SCAN+rVV10) used 19 vCPU-minutes.", "A calculation may also rest on runs that weren't added for it."]}}